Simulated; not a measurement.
{"formula": "CaGa6Se10", "space_group": "C2", "property": "Bader charges", "method": {"name": "r²SCAN+rVV10, with Bader's analysis of the density", "program": "our DFT code", "known_error": "In our tests on over 100 crystals, our DFT code's and VASP's mean charges of an element differed by 0.01 e in the median, and by about 0.3 e at most, in perchlorates, where our DFT code's match a calculation with all the electrons."}, "notes": ["Sites are numbered by element in the order of the structure's list, and are given only where an element's atoms differ by 0.05 e or more.", "A Bader charge is not an oxidation state: in a salt it's usually smaller, and in an alloy it also counts how the atoms share the space.", "Our own script averages the atoms' charges, and gives any maximum of the density on a bond between two like atoms of a non-metal or metalloid to those atoms.", "The remaining notes are on the crystal's structure and ground state.", "The gap in r²SCAN+rVV10 is typically 20 to 30% too narrow, by our tests."], "values": {"mean_charges_e": {"Ca": 1.51, "Ga": 1.05, "Se": -0.78}, "charges_of_unlike_sites_e": {"Se1": -0.96, "Se2": -0.93, "Se3": -0.69, "Se4": -0.81, "Se5": -0.82, "Se6": -0.74, "Se7": -0.71, "Se8": -0.74, "Se9": -0.74, "Se10": -0.84, "Se11": -0.8}, "mean_basin_volumes_Å3": {"Ca": 14.4, "Ga": 13.9, "Se": 33.5}}, "structure": {"cell": {"a": 13.613, "b": 13.5, "c": 9.466, "beta": 89.81}, "sites": [["Ca", "4c", 0.1303, -0.0018, 0.2471], ["Ga", "4c", 0.0413, 0.3384, 0.1666], ["Ga", "4c", 0.0463, 0.8224, 0.6696], ["Ga", "4c", 0.1433, 0.1455, 0.9237], ["Ga", "4c", 0.2071, 0.759, 0.3782], ["Ga", "4c", 0.2186, 0.4728, 0.3402], ["Ga", "4c", 0.245, 0.7137, 0.7571], ["Se", "2a", 0, 0.0479, 0], ["Se", "2b", 0, 0.9483, 0.5], ["Se", "4c", 0.0616, 0.5012, 0.2455], ["Se", "4c", 0.0925, 0.7855, 0.1872], ["Se", "4c", 0.0909, 0.2124, 0.331], ["Se", "4c", 0.1249, 0.3227, 0.9306], ["Se", "4c", 0.1231, 0.675, 0.5724], ["Se", "4c", 0.1759, 0.1234, 0.6713], ["Se", "4c", 0.1793, 0.8755, 0.8247], ["Se", "4c", 0.2091, 0.4131, 0.5811], ["Se", "4c", 0.22, 0.5923, 0.9362]], "relaxed_in": "r²SCAN+rVV10", "starting_structure": "a guess, made by putting other elements into another crystal's structure, and relaxing or resizing it with learned potentials"}, "ground_state": {"method": "r²SCAN+rVV10", "program": "our DFT code", "energy_above_hull_meV_per_atom": 8, "magnetic_order": "none"}, "run_times": {"this_property": ["Our DFT code, r²SCAN+rVV10 single point with Bader charges (34 atoms, 48 k-points): 72 s on 16 vCPUs (Intel Xeon)."]}}